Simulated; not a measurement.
{"material": "P4₂/mnm MoO₂(101) on R3m GeTe(11-20)", "family": "metals on semiconductors and insulators", "design": {"substrate": "GeTe", "film": "MoO2 P4_2/mnm", "fit": 1}, "method": "One abrupt interface between two stoichiometric slabs in vacuum, at 0 K, with the film strained to the substrate. Indices are on the axes of each space group's standard setting. Each crystal was relaxed beforehand in r²SCAN+rVV10 in VASP. The learned potential PET-MAD ranked its faces and endings, and with D3 chose the arrangement, and but for magnetic metals and some other magnets set the film's thinning and inner displacements and each slab's far face, which DFT holds as they are. r²SCAN+rVV10 in our DFT code (PAW, 480 eV, dipole correction) relaxed up to 6 Å on each side of the interface, and the same atoms of each slab alone, for up to three pairs of endings. The values are those of the pair with the highest work of separation less the cost of its two cuts, which is the potential's. Band edges are those of the unstrained bulk crystals in HSE06, plus any spin–orbit shift, lined up by the atoms' potentials in each slab's middle, and followed to the interface along any field there. The spin–orbit shifts of GeTe are HSE06's own, on that build. They're how far the whole zone's edges move, against the mean potential, when the coupling is turned on.", "check_against_measurements": {"summary": "The barriers were compared with published measurements on 249 pairs, whatever face was measured and with a pair's two barriers related by its measured gap, and were 0.45 eV off for electrons and 0.53 for holes (root mean square), with the largest misses on wide gaps. Their differences between two substrates under one metal beat predicting none, though for electrons only narrowly without the gaps of over 5 eV, but those between two metals on one substrate didn't: they were 0.44 eV off against 0.38, though 70% of those measured at 0.2 eV or more had the right sign. The works were compared with those of 62 pairs, mostly from liquid drops on ceramics or glass and then raised by 28% (the median by which the solid metals' calculated surface energies exceed their liquids' measured surface tensions), and were 0.76 J/m² too high on average, most of all on nitrides, SiC and diamond, and their differences were worse than predicting none (1.04 against 0.54 J/m²). The dipole is unchecked. Where two metals' barriers were calculated to differ by 0.65 eV or more, the measured difference was typically a third of that, so a ranking of metals is the calculation's, and may not hold in real contacts. The 25 electron barriers that were calculated at 0.6 eV or less, with 1.5 eV or more for holes, were 0.5 eV too low on average. About a fifth of the library was added after this comparison: most of its magnets, ordered alloys and semimetals, every crystal of over 24 atoms, and those with Pr, Nd or a noble gas. Eleven electron barriers with those metals, seven of them Cr's, were then 0.77 eV off, or 0.43 without Cr on BN, which was 2.2 eV too low. Three more were stopped unfinished.", "properties": {"electron barrier": {"bar": "missed, with an error in a change of substrate of 0.63 eV, against a bar of 0.40 and 1.31 for predicting no change", "least_change_taken_as_resolved": "0.65 eV"}, "hole barrier": {"bar": "missed, with an error in a change of substrate of 0.80 eV, against a bar of 0.40 and 1.71 for predicting no change", "least_change_taken_as_resolved": "0.8 eV"}}, "failed": {"a barrier's change between two metals on one substrate": "an error of 0.44 eV, against a bar of 0.40 and 0.38 for predicting no change", "work of separation": "an error in a change of 1.04 J/m², against a bar of 0.45 and 0.54 for predicting no change"}}, "warnings": ["MoO₂ is taken to have no magnetic order, and so has no spin here, whether or not r²SCAN would give it a moment.", "Nothing tests how far the two crystals would react in time, or whether this interface could be grown. Other faces, endings or oxygen contents can give very different values."], "caution": "Some of these results are doubtful; see the notes after them.", "substrate": {"formula": "GeTe", "space_group": "R3m", "lattice_lengths_A": [4.177, 4.177, 10.751], "face": "(11-20)", "cells_in_the_ending": 1, "outer_planes_before_relaxing": "GeTe, GeTe at 2.1 Å", "on_the_relaxed_bare_face": "each element's outermost atom lies at a depth of 0.0 Å for Te and 0.2 Å for Ge", "hse06_gap_eV": 0.6, "r2scan_rvv10_gap_without_spin_orbit_coupling_eV": 0.55, "spin_orbit_coupling_included": true, "bare_ionisation_energy_eV": 4.65, "bare_electron_affinity_eV": 4.05}, "film": {"formula": "MoO2", "space_group": "P4_2/mnm", "lattice_lengths_A": [4.912, 4.912, 2.706], "face": "(101)", "cells_in_the_ending": 1, "outer_planes_before_relaxing": "O₂, Mo₂ at 0.7 Å, O₂ at 1.3 Å, O₂ at 2.4 Å", "on_the_relaxed_bare_face": "each element's outermost atom lies at a depth of 0.0 Å for O and 0.6 Å for Mo", "note": "The lattice lengths are the unstrained crystal's, and the bare levels the strained film's.", "bare_work_function_eV": null}, "fit": "4 cells of MoO₂(101) on 4 of GeTe(11-20), with [11-1] along [1-100], in 103.7 Å² and 208 atoms; the film is strained by −1.3% and −4.7% in the plane and +3.2% along its normal", "values": {"electron_barrier_eV": null, "hole_barrier_eV": null, "work_of_separation_J_per_m2": 1.04, "shortest_distance_across_A": 1.93, "interface_dipole_eV": null}, "standard_errors": {"electron_barrier_eV": null, "hole_barrier_eV": null, "interface_dipole_eV": null}, "definitions": {"electron_barrier_eV": "The substrate's conduction edge less the Fermi level.", "hole_barrier_eV": "The Fermi level less the substrate's valence edge.", "work_of_separation_J_per_m2": "The energy to part the interface into two relaxed slabs, with the film still strained.", "shortest_distance_across_A": "The shortest distance between an atom of the substrate and one of the film.", "interface_dipole_eV": "How far joining raises the film's levels against the substrate's, from where a common vacuum level puts them.", "standard_errors": "Rough allowances for tied endings, a field in a slab, charge in r²SCAN's bands or a semimetal's gap on the k-mesh. They aren't statistical, and leave out the method's own error."}, "search": ["the learned potential PET-MAD, with D3's dispersion, relaxed 32 placings, and has a work of separation of 0.92 J/m² for this one", "GeTe ends, before relaxing and in one cell of its face, in GeTe, GeTe at 2.1 Å", "MoO₂ ends, before relaxing and in one cell of its face, in O₂, Mo₂ at 0.7 Å, O₂ at 1.3 Å, O₂ at 2.4 Å"], "other_endings": [], "bonding": "shortest distance across 1.93 Å (O–Ge, the film's atom first); contacts within 1.17 times their covalent radii and 0.7 Å of both atoms' shortest: O–Ge 1.0 per nm² at 1.93 Å, Mo–Ge 2.9 per nm² at 2.59–2.76 Å, Mo–Te 3.9 per nm² at 2.71–2.88 Å", "structure": {"cell_A": [[-4.039, 6.002, 0.0], [-13.239, -6.002, 0.0], [0.0, 0.0, 48.0]], "symbols": "Ge Te Ge Te Ge Te Ge Te Ge Te Ge Te Ge Te Ge Te Ge Te Ge Te Ge Te Ge Te Ge Te Ge Te Ge Te Ge Te Ge Te Ge Te Ge Te Ge Te Ge Te Ge Te Ge Te Ge Te Ge Te Ge Te Ge Te Ge Te Ge Te Ge Te Ge Te Ge Te Ge Te Ge Te Ge Te Ge Te Ge Te Ge Te Ge Te Ge Te Ge Te Ge Te Ge Te Ge Te O O Mo Mo O O O O Mo Mo O O O O Mo Mo O O O O Mo Mo O O O O Mo Mo O O O O Mo Mo O O O O Mo Mo O O O O Mo Mo O O O O Mo Mo O O O O Mo Mo O O O O Mo Mo O O O O Mo Mo O O O O Mo Mo O O O O Mo Mo O O O O Mo Mo O O O O Mo Mo O O O O Mo Mo O O O O Mo Mo O O O O Mo Mo O O O O Mo Mo O O", "substrate_atoms": 88, "positions_from_the_learned_potential_A": [[-4.62, 0.07, 7.16], [-8.85, 2.76, 6.89], [-6.84, -3.07, 8.77], [-6.84, -0.22, 8.96], [-4.41, 0.08, 11.24], [-8.82, 2.79, 11.16], [-10.68, 2.99, 13.22], [-6.79, -0.21, 13.22], [-4.34, -0.01, 15.31], [-8.81, 2.79, 15.31], [-10.68, 2.99, 17.4], [-6.79, -0.21, 17.4], [-4.34, -0.01, 19.49], [-8.81, 2.79, 19.49], [-10.68, 2.99, 21.57], [-6.79, -0.21, 21.57], [-4.54, -0.06, 23.66], [-8.75, 2.77, 23.74], [-6.77, -3.0, 25.85], [-6.76, -0.24, 25.68], [-2.21, 0.07, 28.07], [-8.94, 2.87, 27.86], [-0.3, 0.07, 7.16], [-4.53, 2.76, 6.89], [-6.56, 2.94, 8.77], [-2.52, -0.22, 8.96], [-0.09, 0.08, 11.24], [-4.5, 2.79, 11.16], [-6.36, 2.99, 13.22], [-2.47, -0.21, 13.22], [-4.06, 5.99, 15.31], [-4.49, 2.79, 15.31], [-6.36, 2.99, 17.4], [-2.47, -0.21, 17.4], [-4.06, 5.99, 19.49], [-4.49, 2.79, 19.49], [-6.36, 2.99, 21.57], [-2.47, -0.21, 21.57], [-0.16, 0.04, 23.66], [-4.49, 2.74, 23.66], [-6.44, 2.86, 25.63], [-2.4, -0.4, 25.48], [-13.03, -5.31, 28.04], [-4.39, 1.56, 27.84], [-13.26, 0.07, 7.16], [-13.45, -3.24, 6.89], [-2.24, 2.94, 8.77], [-15.48, -0.22, 8.96], [-13.05, 0.08, 11.24], [-13.42, -3.21, 11.16], [-2.04, 2.99, 13.22], [-15.43, -0.21, 13.22], [-12.98, -0.01, 15.31], [-13.41, -3.21, 15.31], [-2.04, 2.99, 17.4], [-15.43, -0.21, 17.4], [-12.98, -0.01, 19.49], [-13.41, -3.21, 19.49], [-2.04, 2.99, 21.57], [-15.43, -0.21, 21.57], [-12.97, 0.04, 23.71], [-13.48, -3.17, 23.74], [-2.17, 3.16, 25.89], [-15.65, -0.07, 25.8], [-13.01, 0.36, 27.84], [-13.36, -2.55, 27.79], [-8.94, 0.07, 7.16], [-9.13, -3.24, 6.89], [-11.16, -3.07, 8.77], [-11.16, -0.22, 8.96], [-8.73, 0.08, 11.24], [-9.1, -3.21, 11.16], [-10.96, -3.01, 13.22], [-11.11, -0.21, 13.22], [-8.66, -0.01, 15.31], [-9.09, -3.21, 15.31], [-10.96, -3.01, 17.4], [-11.11, -0.21, 17.4], [-8.66, -0.01, 19.49], [-9.09, -3.21, 19.49], [-10.96, -3.01, 21.57], [-11.11, -0.21, 21.57], [-8.68, -0.06, 23.71], [-9.09, -3.16, 23.71], [-10.96, -2.83, 25.91], [-11.04, -0.06, 25.79], [-8.46, 0.22, 28.02], [-8.92, -2.76, 27.9], [-9.81, -2.36, 41.11], [-12.49, -1.68, 41.09], [-8.88, -3.71, 40.27], [-10.99, -1.0, 40.27], [-11.99, 0.62, 39.73], [-9.3, -0.07, 39.73], [-10.89, -2.03, 38.67], [-8.26, -2.89, 38.66], [-10.0, -3.63, 38.04], [-11.98, -0.5, 38.04], [-7.94, -0.69, 37.17], [-10.5, 0.43, 37.18], [-12.3, -1.47, 36.24], [-9.76, -2.64, 36.24], [-11.57, -3.13, 35.42], [-8.26, -1.63, 35.42], [-9.44, -0.2, 34.78], [-12.04, 0.79, 34.79], [-13.44, -1.23, 33.78], [-10.87, -2.25, 33.75], [-12.63, -2.87, 33.15], [-9.31, -1.3, 33.12], [-10.69, -0.0, 32.34], [-7.86, -0.28, 32.26], [-9.66, -2.21, 31.27], [-12.39, -1.9, 31.33], [-14.32, -2.43, 30.53], [-10.99, -0.77, 30.61], [-12.17, 0.4, 29.57], [-9.43, 0.08, 30.07], [-8.52, 2.14, 41.11], [-7.16, -3.18, 41.09], [-7.59, 0.79, 40.27], [-5.66, -2.5, 40.27], [-6.66, -0.88, 39.73], [-3.98, -1.58, 39.73], [-9.6, 2.47, 38.67], [-6.97, 1.61, 38.66], [-8.71, 0.87, 38.04], [-6.65, -2.0, 38.04], [-6.65, 3.81, 37.17], [-5.17, -1.07, 37.18], [-6.97, -2.97, 36.24], [-8.47, 1.86, 36.24], [-10.28, 1.37, 35.42], [-6.97, 2.87, 35.42], [-4.13, -1.72, 34.8], [-6.71, -0.72, 34.8], [-8.13, -2.73, 33.74], [-9.57, 2.23, 33.76], [-11.35, 1.67, 33.15], [-8.01, 3.2, 33.14], [-5.39, -1.57, 32.33], [-6.57, 4.28, 32.38], [-8.26, 2.29, 31.32], [-11.12, 2.48, 31.25], [-8.98, -3.85, 30.51], [-5.61, -2.37, 30.46], [-6.74, -1.02, 30.03], [-4.06, -1.36, 30.15], [-3.19, 0.64, 41.11], [-5.87, 1.32, 41.09], [-2.26, -0.71, 40.27], [-4.37, 2.0, 40.27], [-5.37, 3.62, 39.73], [-2.69, 2.93, 39.73], [-4.27, 0.97, 38.67], [-1.64, 0.11, 38.66], [-3.38, -0.63, 38.04], [-5.36, 2.5, 38.04], [-14.56, -3.69, 37.17], [-3.88, 3.43, 37.18], [-5.68, 1.53, 36.24], [-3.14, 0.36, 36.24], [-4.95, -0.13, 35.42], [-1.64, 1.37, 35.42], [-2.84, 2.78, 34.81], [-5.42, 3.79, 34.81], [-6.84, 1.75, 33.76], [-4.25, 0.72, 33.75], [-6.01, 0.12, 33.13], [-2.7, 1.7, 33.15], [-4.08, 2.97, 32.37], [-14.5, -3.19, 32.4], [-2.96, 0.85, 31.34], [-5.75, 1.04, 31.33], [-7.59, 0.64, 30.5], [-4.39, 2.18, 30.44], [-5.56, 3.54, 30.08], [-2.78, 3.13, 30.09], [-15.14, -0.86, 41.11], [-0.54, -0.18, 41.09], [-14.21, -2.21, 40.27], [-12.28, -5.5, 40.27], [-13.28, -3.88, 39.73], [-10.6, -4.58, 39.73], [-16.22, -0.53, 38.67], [-13.59, -1.39, 38.66], [-15.33, -2.13, 38.04], [-13.27, -5.0, 38.04], [-13.27, 0.81, 37.17], [-11.79, -4.08, 37.18], [-0.35, 0.03, 36.24], [-15.09, -1.14, 36.24], [-3.66, 4.37, 35.42], [-13.59, -0.13, 35.42], [-10.72, -4.7, 34.79], [-13.33, -3.71, 34.8], [-1.5, 0.27, 33.76], [-16.19, -0.76, 33.77], [-4.72, 4.63, 33.15], [-14.63, 0.19, 33.15], [-11.94, -4.52, 32.38], [-13.15, 1.21, 32.27], [-14.91, -0.74, 31.35], [-4.47, 5.5, 31.37], [-2.35, -0.84, 30.5], [-12.24, -5.42, 30.54], [-13.49, -4.07, 30.28], [-10.66, -4.48, 30.11]], "relaxed_positions_A": [[-4.62, 0.07, 7.16], [-8.85, 2.76, 6.89], [-6.84, -3.07, 8.77], [-6.84, -0.22, 8.96], [-4.41, 0.08, 11.24], [-8.82, 2.79, 11.16], [-10.68, 2.99, 13.22], [-6.79, -0.21, 13.22], [-4.34, -0.01, 15.31], [-8.81, 2.79, 15.31], [-10.68, 2.99, 17.4], [-6.79, -0.21, 17.4], [-4.34, -0.01, 19.49], [-8.81, 2.79, 19.49], [-10.68, 2.99, 21.57], [-6.79, -0.21, 21.57], [-4.49, -0.09, 23.61], [-8.76, 2.76, 23.71], [-6.76, -3.0, 25.83], [-6.76, -0.22, 25.68], [-2.25, 0.16, 28.07], [-8.93, 2.82, 27.87], [-0.3, 0.07, 7.16], [-4.53, 2.76, 6.89], [-6.56, 2.94, 8.77], [-2.52, -0.22, 8.96], [-0.09, 0.08, 11.24], [-4.5, 2.79, 11.16], [-6.36, 2.99, 13.22], [-2.47, -0.21, 13.22], [-4.06, 5.99, 15.31], [-4.49, 2.79, 15.31], [-6.36, 2.99, 17.4], [-2.47, -0.21, 17.4], [-4.06, 5.99, 19.49], [-4.49, 2.79, 19.49], [-6.36, 2.99, 21.57], [-2.47, -0.21, 21.57], [-0.13, 0.05, 23.67], [-4.46, 2.73, 23.63], [-6.41, 2.82, 25.58], [-2.39, -0.46, 25.49], [-13.03, -5.36, 28.03], [-4.43, 1.69, 27.78], [-13.26, 0.07, 7.16], [-13.45, -3.24, 6.89], [-2.24, 2.94, 8.77], [-15.48, -0.22, 8.96], [-13.05, 0.08, 11.24], [-13.42, -3.21, 11.16], [-2.04, 2.99, 13.22], [-15.43, -0.21, 13.22], [-12.98, -0.01, 15.31], [-13.41, -3.21, 15.31], [-2.04, 2.99, 17.4], [-15.43, -0.21, 17.4], [-12.98, -0.01, 19.49], [-13.41, -3.21, 19.49], [-2.04, 2.99, 21.57], [-15.43, -0.21, 21.57], [-12.96, 0.02, 23.68], [-13.46, -3.13, 23.73], [-2.1, 3.18, 25.89], [-15.62, -0.03, 25.8], [-13.0, 0.34, 27.78], [-13.34, -2.53, 27.82], [-8.94, 0.07, 7.16], [-9.13, -3.24, 6.89], [-11.16, -3.07, 8.77], [-11.16, -0.22, 8.96], [-8.73, 0.08, 11.24], [-9.1, -3.21, 11.16], [-10.96, -3.01, 13.22], [-11.11, -0.21, 13.22], [-8.66, -0.01, 15.31], [-9.09, -3.21, 15.31], [-10.96, -3.01, 17.4], [-11.11, -0.21, 17.4], [-8.66, -0.01, 19.49], [-9.09, -3.21, 19.49], [-10.96, -3.01, 21.57], [-11.11, -0.21, 21.57], [-8.67, -0.06, 23.69], [-9.08, -3.17, 23.69], [-10.95, -2.85, 25.84], [-11.03, -0.06, 25.75], [-8.54, 0.15, 27.92], [-8.98, -2.81, 27.86], [-9.85, -2.36, 41.1], [-12.53, -1.68, 41.08], [-8.92, -3.71, 40.27], [-11.03, -1.0, 40.27], [-12.03, 0.62, 39.72], [-9.35, -0.07, 39.72], [-10.93, -2.03, 38.66], [-8.3, -2.89, 38.66], [-10.04, -3.63, 38.03], [-12.02, -0.5, 38.03], [-7.98, -0.69, 37.16], [-10.54, 0.43, 37.18], [-12.34, -1.47, 36.24], [-9.8, -2.64, 36.23], [-11.61, -3.13, 35.42], [-8.3, -1.63, 35.42], [-9.49, -0.21, 34.75], [-12.08, 0.8, 34.8], [-13.48, -1.24, 33.79], [-10.9, -2.26, 33.76], [-12.66, -2.88, 33.13], [-9.34, -1.31, 33.13], [-10.74, -0.01, 32.36], [-7.88, -0.3, 32.29], [-9.69, -2.25, 31.19], [-12.42, -1.89, 31.33], [-14.33, -2.44, 30.51], [-11.01, -0.75, 30.61], [-12.16, 0.42, 29.51], [-9.44, 0.1, 30.1], [-8.56, 2.14, 41.1], [-7.2, -3.18, 41.08], [-7.63, 0.79, 40.27], [-5.7, -2.5, 40.27], [-6.7, -0.88, 39.72], [-4.02, -1.57, 39.72], [-9.64, 2.47, 38.66], [-7.01, 1.61, 38.66], [-8.75, 0.87, 38.03], [-6.69, -2.0, 38.03], [-6.69, 3.81, 37.16], [-5.21, -1.07, 37.18], [-7.02, -2.97, 36.24], [-8.51, 1.86, 36.23], [-10.32, 1.37, 35.42], [-7.01, 2.87, 35.42], [-4.16, -1.72, 34.79], [-6.75, -0.72, 34.79], [-8.16, -2.73, 33.76], [-9.6, 2.24, 33.78], [-11.37, 1.67, 33.17], [-8.03, 3.21, 33.13], [-5.4, -1.54, 32.38], [-6.6, 4.26, 32.41], [-8.28, 2.27, 31.34], [-11.12, 2.5, 31.28], [-8.97, -3.91, 30.52], [-5.62, -2.36, 30.45], [-6.75, -1.0, 30.01], [-4.07, -1.37, 30.14], [-3.23, 0.64, 41.1], [-5.91, 1.32, 41.08], [-2.3, -0.71, 40.27], [-4.41, 2.0, 40.27], [-5.41, 3.62, 39.72], [-2.73, 2.93, 39.72], [-4.31, 0.97, 38.66], [-1.68, 0.11, 38.66], [-3.42, -0.63, 38.03], [-5.4, 2.5, 38.03], [-14.6, -3.69, 37.16], [-3.92, 3.43, 37.18], [-5.72, 1.53, 36.24], [-3.18, 0.36, 36.23], [-4.99, -0.13, 35.42], [-1.68, 1.37, 35.42], [-2.88, 2.78, 34.8], [-5.46, 3.79, 34.81], [-6.88, 1.75, 33.77], [-4.29, 0.73, 33.78], [-6.04, 0.12, 33.14], [-2.73, 1.71, 33.14], [-4.1, 2.98, 32.39], [-14.53, -3.22, 32.42], [-3.0, 0.81, 31.37], [-5.77, 1.06, 31.35], [-7.62, 0.64, 30.47], [-4.43, 2.16, 30.45], [-5.58, 3.54, 30.06], [-2.8, 3.09, 30.11], [-15.18, -0.86, 41.1], [-0.58, -0.18, 41.08], [-14.25, -2.21, 40.27], [-12.32, -5.5, 40.27], [-13.32, -3.88, 39.72], [-10.64, -4.58, 39.72], [-16.26, -0.53, 38.66], [-13.63, -1.39, 38.66], [-15.37, -2.13, 38.03], [-13.31, -5.0, 38.03], [-13.31, 0.81, 37.16], [-11.83, -4.08, 37.18], [-0.4, 0.03, 36.24], [-15.13, -1.14, 36.23], [-3.7, 4.37, 35.42], [-13.63, -0.13, 35.42], [-10.77, -4.71, 34.79], [-13.36, -3.72, 34.79], [-1.55, 0.27, 33.78], [-16.24, -0.76, 33.78], [-4.76, 4.62, 33.15], [-14.66, 0.18, 33.15], [-11.96, -4.5, 32.4], [-13.18, 1.2, 32.33], [-14.95, -0.77, 31.39], [-4.49, 5.53, 31.38], [-2.36, -0.82, 30.47], [-12.26, -5.46, 30.5], [-13.49, -4.08, 30.25], [-10.66, -4.55, 30.1]], "largest_force_eV_per_A": 0.062}, "notes_on_the_results": {"known_limit": "Against measurements of liquid metals on crystals with a gap, this method's works of separation did worse than predicting no change. They are those of ideal, clean faces, and can be many times the measured ones, above all on diamond, SiC and nitrides. A slab of a rutile whose metal atoms tend to pair can relax into the paired form, as MoO₂'s did throughout in one case. Our DFT code often warns that a k-mesh, which is shifted off Γ, lacks the crystal's symmetry. For 107 bulk crystals with that warning, the HSE06 gaps were within 0.1 eV of VASP's. Its effect on the slabs is untested.", "warnings": ["The Fermi level has reached r²SCAN's own valence band, whose carriers hold it back, so the barriers are less sure. The edges are read just behind the relaxed atoms.", "The joined cell has rearranged, moving an atom of Ge in GeTe by 2.1 Å, and another search could end elsewhere.", "The crystals have begun to react or mix, and the values include that. These atoms have lost at least half of their shortest bonds to their own crystal, and are bonded to the other: 1 Ge of GeTe (from Te to Mo).", "In the joined cell, through much of the slab of MoO₂, some distances between neighbours have changed by about 0.3 Å beyond any strain, so it may no longer have the structure that is named.", "The comparison with measurements had no search of the whole zone, and took every spin–orbit shift from r²SCAN, so it doesn't test how the edges of GeTe are found here."], "why_null": "Values of bare_work_function_eV, electron_barrier_eV, hole_barrier_eV and interface_dipole_eV that aren't known to be sound are left out."}, "run_times": ["structure search with the learned potential PET-MAD and D3 (208 atoms): 739 s on 16 vCPUs (AMD EPYC).", "r²SCAN+rVV10 potentials and edges of a bulk crystal in our DFT code (2 atoms): 11 s on 16 vCPUs (AMD EPYC).", "HSE06 band edges of a bulk crystal in our DFT code (2 atoms): 11 s on 16 vCPUs (AMD EPYC).", "r²SCAN+rVV10 relaxation of a slab in our DFT code, 3 runs (88 to 208 atoms): 83 to 801 s each on 16 vCPUs (AMD EPYC).", "r²SCAN+rVV10 single point of a slab in our DFT code (208 atoms): 238 s on 60 vCPUs (AMD EPYC).", "r²SCAN+rVV10 single point of a slab in our DFT code, 2 runs (88 to 120 atoms): 88 to 101 s each on 16 vCPUs (AMD EPYC).", "HSE06 band edges of GeTe, at listed points and over the zone, in our DFT code (2 atoms): 11 s on 16 vCPUs (AMD EPYC).", "HSE06 band edges of GeTe over the zone, without and with spin–orbit coupling, each started from r²SCAN, in our DFT code (2 atoms): 110 s on 16 vCPUs (Intel Xeon)."]}